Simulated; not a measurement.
{"formula": "Bi2Mo3O12", "space_group": "C2/c", "property": "elastic stiffness", "method": {"name": "r²SCAN, from the stresses under strains of about 1% with the atoms relaxed, at 0 K", "program": "dft", "known_error": "In our tests of r²SCAN on semiconductors and insulators without moments, the bulk modulus was typically 6% from the measured one (167 crystals), and the shear modulus 4%, mostly too high (57)."}, "notes": ["The constants are the independent ones, in Voigt's notation, with x along a and y in the plane of a and b.", "The first three moduli are a polycrystal's, as Hill's means of Reuss's and Voigt's bounds, and they give the sound speeds and the Debye temperature. The hydrostatic bulk modulus is a single crystal's, in the limit of zero pressure. The minimum conductivity is Cahill's estimate of what vibrations alone would carry in the same solid fully disordered, at high temperature, and isn't the crystal's.", "An elastically stable crystal can still have unstable vibrations.", "The values leave out spin–orbit coupling.", "The remaining notes are on the crystal's structure and ground state.", "With spin–orbit coupling a gap in r²SCAN is usually too narrow, so it needn't be nearer the real one than the gap without."], "caution": "The crystal's structure or ground state is in some doubt; see the notes after the results.", "structure": {"cell": {"a": 7.685, "b": 11.733, "c": 11.493, "beta": 108.81}, "sites": [["Bi", "8f", 0.1665, 0.1153, 0.093], ["Mo", "4e", 0, 0.8757, 0.25], ["Mo", "8f", 0.1449, 0.393, 0.5524], ["O", "8f", 0.0579, 0.4614, 0.9211], ["O", "8f", 0.0573, 0.2902, 0.4428], ["O", "8f", 0.1166, 0.2038, 0.8848], ["O", "8f", 0.1375, 0.0455, 0.4619], ["O", "8f", 0.1709, 0.0386, 0.7218], ["O", "8f", 0.2305, 0.3208, 0.6929]], "relaxed_in": "r²SCAN", "starting_structure": "a guess, made by putting other elements into another crystal's structure, and relaxing or resizing it with learned potentials"}, "values": {"bulk_modulus_GPa": 47.5, "shear_modulus_GPa": 26.5, "young_modulus_GPa": 67.0, "poisson_ratio": 0.26, "elastically_stable": true, "elastic_constants_GPa": {"C11": 98.4, "C12": 13.1, "C13": 39.9, "C22": 76.5, "C23": 34.6, "C33": 103, "C44": 26.7, "C55": 17.1, "C66": 33.3, "C15": -7.9, "C25": -3.9, "C35": -13.2, "C46": -1.5}, "density_g_per_cm3": 6.08, "hydrostatic_bulk_modulus_GPa": 44.6, "bulk_modulus_bounds_GPa": [44.6, 50.4], "shear_modulus_bounds_GPa": [24.8, 28.1], "universal_anisotropy_index": 0.79, "bulk_over_shear_modulus": 1.79, "young_moduli_along_x_y_z_GPa": [82.5, 64.9, 70.7], "linear_compressibilities_along_x_y_z_per_TPa": [7.74, 10.2, 4.47], "longitudinal_sound_speed_km_per_s": 3.69, "transverse_sound_speed_km_per_s": 2.09, "mean_sound_speed_km_per_s": 2.32, "debye_temperature_K": 284, "minimum_lattice_thermal_conductivity_W_per_m_K": 0.74}, "measured": ["Measured on Bi2(MoO4)3 (P21/c): density 5.95 g/cm³.", "Measured on Bi2(MoO4)3 (P21/c): density 6.07 g/cm³ (288 K)."], "ground_state": {"method": "r²SCAN", "program": "dft", "energy_above_hull_meV_per_atom": 0, "magnetic_order": "none"}, "notes_on_the_results": {"notes": ["The remaining notes are on the crystal's structure and ground state.", "The ground state's band edges weren't searched for again with spin–orbit coupling, so its gap with that may be too wide.", "Without spin–orbit coupling, a wide gap in r²SCAN of an oxide of Bi is typically within about 10% of the measured edge of absorption."]}, "run_times": {"this_property": ["r²SCAN relaxation in a fixed cell for the elastic constants, 9 runs (34 atoms, 45 k-points): from 9 s (1 step) to 75 s (8 steps) on 16 vCPUs (AMD EPYC), summing to 7.8 min."]}}